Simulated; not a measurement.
{"material": "R-3m Bi₄Se₃(0001) on Pnma SrCaSn(001)", "family": "metals on semiconductors and insulators", "design": {"substrate": "SrCaSn", "film": "Bi4Se3", "fit": 1}, "method": "One abrupt interface between two stoichiometric slabs in vacuum, at 0 K, with the film strained to the substrate. Indices are on the axes of each space group's standard setting. Each crystal was relaxed beforehand in r²SCAN+rVV10 in VASP. The learned potential PET-MAD ranked its faces and endings, and with D3 chose the arrangement, and but for magnetic metals and some other magnets set the film's thinning and inner displacements and each slab's far face, which DFT holds as they are. r²SCAN+rVV10 in our DFT code (PAW, 480 eV, dipole correction) relaxed up to 6 Å on each side of the interface, and the same atoms of each slab alone, for up to three pairs of endings. The values are those of the pair with the highest work of separation less the cost of its two cuts, which is the potential's less what the bare slabs gain in DFT. Band edges are those of the unstrained bulk crystals in HSE06, plus any spin–orbit shift from r²SCAN in VASP, lined up by the atoms' potentials in each slab's middle, and followed to the interface along any field there.", "check_against_measurements": {"summary": "The barriers were compared with published measurements on 249 pairs, whatever face was measured and with a pair's two barriers related by its measured gap, and were 0.45 eV off for electrons and 0.53 for holes (root mean square), with the largest misses on wide gaps. Their differences between two substrates under one metal beat predicting none, though for electrons only narrowly without the gaps of over 5 eV, but those between two metals on one substrate didn't: they were 0.44 eV off against 0.38, though 70% of those measured at 0.2 eV or more had the right sign. The works were compared with those of 62 pairs, mostly from liquid drops on ceramics or glass and then raised by 28% (the median by which the solid metals' calculated surface energies exceed their liquids' measured surface tensions), and were 0.76 J/m² too high on average, most of all on nitrides, SiC and diamond, and their differences were worse than predicting none (1.04 against 0.54 J/m²). The dipole is unchecked. Where two metals' barriers were calculated to differ by 0.65 eV or more, the measured difference was typically a third of that, so a ranking of metals is the calculation's, and may not hold in real contacts. The 25 electron barriers that were calculated at 0.6 eV or less, with 1.5 eV or more for holes, were 0.5 eV too low on average. About a fifth of the library was added after this comparison: most of its magnets, ordered alloys and semimetals, every crystal of over 24 atoms, and those with Pr, Nd or a noble gas. Eleven electron barriers with those metals, seven of them Cr's, were then 0.77 eV off, or 0.43 without Cr on BN, which was 2.2 eV too low. Three more were stopped unfinished.", "properties": {"electron barrier": {"bar": "missed, with an error in a change of substrate of 0.63 eV, against a bar of 0.40 and 1.31 for predicting no change", "least_change_taken_as_resolved": "0.65 eV"}, "hole barrier": {"bar": "missed, with an error in a change of substrate of 0.80 eV, against a bar of 0.40 and 1.71 for predicting no change", "least_change_taken_as_resolved": "0.8 eV"}}, "failed": {"a barrier's change between two metals on one substrate": "an error of 0.44 eV, against a bar of 0.40 and 0.38 for predicting no change", "work of separation": "an error in a change of 1.04 J/m², against a bar of 0.45 and 0.54 for predicting no change"}}, "known_limit": "Against measurements of liquid metals on crystals with a gap, this method's works of separation did worse than predicting no change. They are those of ideal, clean faces, and can be many times the measured ones, above all on diamond, SiC and nitrides.", "warnings": ["Nothing tests how far the two crystals would react in time, or whether this interface could be grown. Other faces, endings or oxygen contents can give very different values."], "caution": "Some of these results are doubtful; see the notes after them.", "substrate": {"formula": "SrCaSn", "space_group": "Pnma", "lattice_lengths_A": [8.417, 5.141, 9.607], "face": "(001)", "cells_in_the_ending": 1, "outer_planes_before_relaxing": "Sr, Sn at 0.7 Å, Ca at 1.1 Å, Ca at 2.4 Å", "on_the_relaxed_bare_face": "each element's outermost atom lies at a depth of 0.0 Å for Sr, 0.7 Å for Sn and 0.9 Å for Ca", "hse06_gap_eV": 0.62, "r2scan_rvv10_gap_without_spin_orbit_coupling_eV": 0.57, "spin_orbit_coupling_included": true, "bare_ionisation_energy_eV": 2.74, "bare_electron_affinity_eV": 2.12}, "film": {"formula": "Bi4Se3", "space_group": "R-3m", "lattice_lengths_A": [4.275, 4.275, 40.73], "face": "(0001)", "cells_in_the_ending": 1, "outer_planes_before_relaxing": "Se, Bi at 1.5 Å", "on_the_relaxed_bare_face": "each element's outermost atom lies at a depth of 0.0 Å for Se and 1.4 Å for Bi", "note": "The lattice lengths are the unstrained crystal's, and the bare levels the strained film's.", "bare_work_function_eV": 5.13}, "fit": "8 cells of Bi₄Se₃(0001) on 3 of SrCaSn(001), with [1-210] along [100], in 129.8 Å² and 146 atoms; the film is strained by +4.2% and −1.6% in the plane and −1.8% along its normal", "values": {"electron_barrier_eV": 0.57, "hole_barrier_eV": 0.05, "work_of_separation_J_per_m2": 1.26, "shortest_distance_across_A": 2.66, "interface_dipole_eV": 2.44}, "standard_errors": {"electron_barrier_eV": 0.2, "hole_barrier_eV": 0.2, "interface_dipole_eV": 0.2}, "definitions": {"electron_barrier_eV": "The substrate's conduction edge less the Fermi level.", "hole_barrier_eV": "The Fermi level less the substrate's valence edge.", "work_of_separation_J_per_m2": "The energy to part the interface into two relaxed slabs, with the film still strained.", "shortest_distance_across_A": "The shortest distance between an atom of the substrate and one of the film.", "interface_dipole_eV": "How far joining raises the film's levels against the substrate's, from where a common vacuum level puts them.", "standard_errors": "Rough allowances for tied endings, a field in a slab, charge in r²SCAN's bands or a semimetal's gap on the k-mesh. They aren't statistical, and leave out the method's own error."}, "search": ["the learned potential PET-MAD, with D3's dispersion, relaxed 32 placings of 2 pairs of endings, and has a work of separation of 1.16 J/m² for this one", "SrCaSn ends, before relaxing and in one cell of its face, in Sr, Sn at 0.7 Å, Ca at 1.1 Å, Ca at 2.4 Å", "Bi₄Se₃ ends, before relaxing and in one cell of its face, in Se, Bi at 1.5 Å"], "other_endings": ["in the same DFT with Bi₄Se₃ ending in Bi, Bi at 1.7 Å, which ranks 0.54 J/m² behind: electron barrier 0.59 eV, hole barrier 0.03 eV, dipole +1.81 eV and work of separation 0.72 J/m², with a bare work function of 4.52 eV for Bi₄Se₃ and Bi–Sn nearest across (its joined cell's furthest atom, of Bi, moved 0.72 Å; less sure, for charge in r²SCAN's own bands)"], "bonding": "shortest distance across 2.66 Å (Se–Sn, the film's atom first); contacts within 1.17 times their covalent radii and 0.7 Å of both atoms' shortest: Se–Sn 3.1 per nm² at 2.66–2.72 Å, Se–Ca 7.7 per nm² at 2.82–3.37 Å, Bi–Sn 0.8 per nm² at 2.90 Å, Se–Sr 6.9 per nm² at 2.98–3.37 Å, Bi–Sr 2.3 per nm² at 3.46–3.68 Å", "structure": {"cell_A": [[0.0, 8.417, 0.0], [-15.423, 0.0, 0.0], [0.0, 0.0, 50.4]], "symbols": "Sr Sn Ca Ca Sn Sr Sr Sn Ca Ca Sn Sr Sr Sn Ca Ca Sn Sr Sr Sn Ca Ca Sn Sr Sr Sn Ca Ca Sn Sr Sr Sn Ca Ca Sn Sr Sr Sn Ca Ca Sn Sr Sr Sn Ca Ca Sn Sr Sr Sn Ca Ca Sn Sr Sr Sn Ca Ca Sn Sr Sr Sn Ca Ca Sn Sr Sr Sn Ca Ca Sn Sr Sr Sn Ca Ca Sn Sr Sr Sn Ca Ca Sn Sr Sr Sn Ca Ca Sn Sr Bi Bi Se Bi Se Bi Se Bi Bi Se Bi Se Bi Se Bi Bi Se Bi Se Bi Se Bi Bi Se Bi Se Bi Se Bi Bi Se Bi Se Bi Se Bi Bi Se Bi Se Bi Se Bi Bi Se Bi Se Bi Se Bi Bi Se Bi Se Bi Se", "substrate_atoms": 90, "positions_from_the_learned_potential_A": [[-6.43, 3.98, 7.58], [-9.0, 2.07, 8.32], [-9.0, 7.35, 8.42], [-6.43, 1.18, 9.88], [-6.43, 6.39, 10.15], [-9.0, 4.06, 10.97], [-9.0, 8.27, 12.22], [-6.43, 2.22, 12.95], [-6.43, 5.46, 13.32], [-9.0, 2.95, 14.68], [-9.0, 6.2, 15.05], [-6.43, 0.18, 15.75], [-6.43, 4.39, 17.05], [-9.0, 1.99, 17.75], [-9.0, 7.16, 18.12], [-6.43, 1.25, 19.48], [-6.43, 6.43, 19.86], [-9.0, 4.03, 20.56], [-9.0, 8.24, 21.86], [-6.43, 2.22, 22.55], [-6.43, 5.46, 22.93], [-9.0, 2.95, 24.29], [-9.0, 6.2, 24.66], [-6.42, 0.13, 25.45], [-6.44, 4.24, 26.63], [-9.03, 1.93, 27.25], [-9.02, 7.26, 28.0], [-6.54, 1.21, 29.3], [-6.51, 6.08, 29.23], [-9.24, 3.84, 30.33], [-1.28, 3.98, 7.58], [-3.85, 2.07, 8.32], [-3.86, 7.35, 8.42], [-1.29, 1.18, 9.88], [-1.29, 6.39, 10.15], [-3.86, 4.06, 10.97], [-3.85, 8.27, 12.22], [-1.29, 2.22, 12.95], [-1.29, 5.46, 13.32], [-3.86, 2.95, 14.68], [-3.86, 6.2, 15.05], [-1.29, 0.18, 15.75], [-1.29, 4.39, 17.05], [-3.86, 1.99, 17.75], [-3.86, 7.16, 18.12], [-1.29, 1.25, 19.48], [-1.29, 6.43, 19.86], [-3.86, 4.03, 20.56], [-3.86, 8.24, 21.86], [-1.29, 2.22, 22.55], [-1.29, 5.46, 22.93], [-3.86, 2.95, 24.29], [-3.86, 6.2, 24.66], [-1.36, 0.13, 25.47], [-1.28, 4.17, 26.58], [-3.84, 1.95, 27.2], [-3.94, 7.33, 28.05], [-1.12, 0.99, 29.32], [-1.3, 6.12, 29.02], [-3.61, 3.74, 30.13], [-11.57, 3.98, 7.58], [-14.14, 2.07, 8.32], [-14.14, 7.35, 8.42], [-11.57, 1.18, 9.88], [-11.57, 6.39, 10.15], [-14.14, 4.06, 10.97], [-14.14, 8.27, 12.22], [-11.57, 2.22, 12.95], [-11.57, 5.46, 13.32], [-14.14, 2.95, 14.68], [-14.14, 6.2, 15.05], [-11.57, 0.18, 15.75], [-11.57, 4.39, 17.05], [-14.14, 1.99, 17.75], [-14.14, 7.16, 18.12], [-11.57, 1.25, 19.48], [-11.57, 6.43, 19.86], [-14.14, 4.03, 20.56], [-14.14, 8.24, 21.86], [-11.57, 2.22, 22.55], [-11.57, 5.46, 22.93], [-14.14, 2.95, 24.29], [-14.14, 6.2, 24.66], [-11.51, 0.16, 25.42], [-11.54, 4.19, 26.64], [-14.1, 1.91, 27.35], [-14.12, 7.14, 27.67], [-11.59, 0.97, 29.36], [-11.64, 6.11, 29.21], [-14.14, 4.13, 30.14], [-14.96, 8.35, 42.82], [-12.44, 4.15, 41.1], [-13.82, 6.25, 38.58], [-15.16, 8.35, 37.11], [-1.1, 6.2, 35.19], [-14.07, 5.83, 33.51], [-0.22, 7.22, 31.24], [-11.1, 6.25, 42.82], [-8.58, 2.04, 41.1], [-9.96, 4.14, 38.58], [-11.31, 6.25, 37.11], [-12.54, 4.16, 35.36], [-9.91, 4.32, 33.64], [-11.56, 6.22, 31.94], [-14.96, 4.15, 42.82], [-12.44, 8.35, 41.1], [-13.82, 2.04, 38.58], [-15.16, 4.14, 37.11], [-1.03, 2.02, 35.38], [-14.32, 2.65, 33.46], [-1.02, 2.77, 31.59], [-11.1, 2.04, 42.82], [-8.58, 6.25, 41.1], [-9.96, 8.35, 38.58], [-11.31, 2.04, 37.11], [-12.55, 8.39, 35.35], [-10.39, 0.19, 33.41], [-11.84, 2.41, 31.85], [-7.25, 8.35, 42.82], [-4.73, 4.15, 41.1], [-6.11, 6.25, 38.58], [-7.45, 8.35, 37.11], [-8.95, 6.4, 35.26], [-7.18, 7.14, 31.88], [-9.03, 0.5, 30.77], [-3.39, 6.25, 42.82], [-0.87, 2.04, 41.1], [-2.25, 4.14, 38.58], [-3.6, 6.25, 37.11], [-4.97, 4.14, 35.54], [-2.91, 3.79, 33.7], [-4.0, 5.91, 32.29], [-7.25, 4.15, 42.82], [-4.73, 8.35, 41.1], [-6.11, 2.04, 38.58], [-7.45, 4.14, 37.11], [-8.75, 2.11, 35.11], [-5.48, 1.44, 32.8], [-6.4, 3.44, 31.1], [-3.39, 2.04, 42.82], [-0.87, 6.25, 41.1], [-2.25, 8.35, 38.58], [-3.6, 2.04, 37.11], [-4.84, 8.3, 35.46], [-2.41, 7.93, 32.93], [-3.77, 0.58, 30.55]], "relaxed_positions_A": [[-6.43, 3.98, 7.58], [-9.0, 2.07, 8.32], [-9.0, 7.35, 8.42], [-6.43, 1.18, 9.88], [-6.43, 6.39, 10.15], [-9.0, 4.06, 10.97], [-9.0, 8.27, 12.22], [-6.43, 2.22, 12.95], [-6.43, 5.46, 13.32], [-9.0, 2.95, 14.68], [-9.0, 6.2, 15.05], [-6.43, 0.18, 15.75], [-6.43, 4.39, 17.05], [-9.0, 1.99, 17.75], [-9.0, 7.16, 18.12], [-6.43, 1.25, 19.48], [-6.43, 6.43, 19.86], [-9.0, 4.03, 20.56], [-9.0, 8.24, 21.86], [-6.43, 2.22, 22.55], [-6.43, 5.46, 22.93], [-9.0, 2.95, 24.29], [-9.0, 6.2, 24.66], [-6.51, 0.16, 25.31], [-6.56, 4.23, 26.71], [-9.03, 1.89, 27.27], [-9.06, 7.22, 27.9], [-6.59, 1.19, 29.37], [-6.58, 6.07, 29.43], [-9.3, 3.79, 30.28], [-1.28, 3.98, 7.58], [-3.85, 2.07, 8.32], [-3.86, 7.35, 8.42], [-1.29, 1.18, 9.88], [-1.29, 6.39, 10.15], [-3.86, 4.06, 10.97], [-3.85, 8.27, 12.22], [-1.29, 2.22, 12.95], [-1.29, 5.46, 13.32], [-3.86, 2.95, 14.68], [-3.86, 6.2, 15.05], [-1.29, 0.18, 15.75], [-1.29, 4.39, 17.05], [-3.86, 1.99, 17.75], [-3.86, 7.16, 18.12], [-1.29, 1.25, 19.48], [-1.29, 6.43, 19.86], [-3.86, 4.03, 20.56], [-3.86, 8.24, 21.86], [-1.29, 2.22, 22.55], [-1.29, 5.46, 22.93], [-3.86, 2.95, 24.29], [-3.86, 6.2, 24.66], [-1.25, 0.1, 25.44], [-1.16, 4.19, 26.54], [-3.88, 1.96, 27.21], [-3.94, 7.18, 27.78], [-0.94, 0.95, 29.42], [-1.24, 6.19, 28.9], [-3.42, 3.98, 30.1], [-11.57, 3.98, 7.58], [-14.14, 2.07, 8.32], [-14.14, 7.35, 8.42], [-11.57, 1.18, 9.88], [-11.57, 6.39, 10.15], [-14.14, 4.06, 10.97], [-14.14, 8.27, 12.22], [-11.57, 2.22, 12.95], [-11.57, 5.46, 13.32], [-14.14, 2.95, 14.68], [-14.14, 6.2, 15.05], [-11.57, 0.18, 15.75], [-11.57, 4.39, 17.05], [-14.14, 1.99, 17.75], [-14.14, 7.16, 18.12], [-11.57, 1.25, 19.48], [-11.57, 6.43, 19.86], [-14.14, 4.03, 20.56], [-14.14, 8.24, 21.86], [-11.57, 2.22, 22.55], [-11.57, 5.46, 22.93], [-14.14, 2.95, 24.29], [-14.14, 6.2, 24.66], [-11.53, 0.19, 25.36], [-11.54, 4.16, 26.66], [-14.05, 1.92, 27.38], [-14.04, 7.16, 27.63], [-11.65, 0.92, 29.47], [-11.58, 6.08, 29.25], [-14.17, 4.28, 30.24], [-15.05, 8.61, 42.9], [-12.53, 4.4, 41.19], [-13.91, 6.5, 38.67], [-15.26, 8.61, 37.2], [-1.12, 6.36, 35.39], [-14.29, 5.98, 33.61], [-0.33, 7.17, 31.2], [-11.2, 6.51, 42.9], [-8.68, 2.3, 41.19], [-10.06, 4.4, 38.67], [-11.4, 6.5, 37.2], [-12.67, 4.43, 35.41], [-9.96, 4.82, 33.52], [-11.78, 6.44, 31.9], [-15.05, 4.4, 42.9], [-12.53, 8.61, 41.19], [-13.91, 2.29, 38.67], [-15.26, 4.4, 37.2], [-1.12, 2.22, 35.42], [-14.41, 2.79, 33.6], [-1.0, 2.76, 31.58], [-11.2, 2.3, 42.9], [-8.68, 6.51, 41.19], [-10.06, 8.61, 38.67], [-11.4, 2.29, 37.2], [-12.66, 8.64, 35.35], [-10.52, 0.53, 33.56], [-11.85, 2.54, 31.89], [-7.34, 8.61, 42.9], [-4.82, 4.4, 41.19], [-6.2, 6.5, 38.67], [-7.55, 8.61, 37.2], [-9.01, 6.71, 35.27], [-7.44, 6.92, 32.07], [-8.98, 0.48, 30.82], [-3.49, 6.51, 42.9], [-0.97, 2.3, 41.19], [-2.35, 4.4, 38.67], [-3.69, 6.5, 37.2], [-5.04, 4.42, 35.59], [-3.07, 3.95, 33.74], [-4.15, 6.07, 32.26], [-7.34, 4.4, 42.9], [-4.82, 8.61, 41.19], [-6.2, 2.29, 38.67], [-7.55, 4.4, 37.2], [-9.02, 2.32, 35.19], [-5.02, 1.6, 32.85], [-6.34, 3.7, 30.62], [-3.49, 2.3, 42.9], [-0.97, 6.51, 41.19], [-2.35, 8.61, 38.67], [-3.69, 2.29, 37.2], [-4.86, 8.66, 35.29], [-2.63, 8.09, 33.18], [-3.79, 0.93, 29.72]], "largest_force_eV_per_A": 0.049}, "notes_on_the_results": {"warnings": ["The Fermi level has reached r²SCAN's own valence band, whose carriers hold it back, so the barriers are less sure. The edges are read just behind the relaxed atoms.", "Bi₄Se₃ has few states at its Fermi level, which its faces, strain or doping can therefore move, and it's calculated without spin–orbit coupling. On this k-mesh its slab shows a gap of 0.22 eV, within which that level is unsure, and the standard errors allow half of it.", "The joined cell has rearranged, moving an atom of Se in Bi₄Se₃ by 2.7 Å, and another search could end elsewhere.", "The crystals have begun to react or mix, and the values include that. These atoms have lost at least half of their shortest bonds to their own crystal, and are bonded to the other: 1 Bi of Bi₄Se₃ (from Se to Sr) and 1 Se of Bi₄Se₃ (from Bi to Sn).", "In the joined cell, through much of the slab of Bi₄Se₃, some distances between neighbours have changed by about 0.7 Å beyond any strain, so it may no longer have the structure that is named."]}, "run_times": ["structure search with the learned potential PET-MAD and D3 (146 atoms): 227 s on 16 vCPUs (AMD EPYC).", "r²SCAN+rVV10 potentials and edges of a bulk crystal in our DFT code (12 atoms): 11 s on 16 vCPUs (AMD EPYC).", "HSE06 band edges of a bulk crystal in our DFT code (12 atoms): 14 s on 16 vCPUs (AMD EPYC).", "r²SCAN+rVV10 relaxation of a slab in our DFT code, 5 runs (56 to 146 atoms): 30 to 2,101 s each on 16 vCPUs (Intel Xeon).", "r²SCAN+rVV10 single point of a slab in our DFT code, 2 runs (146 atoms): 328 to 569 s each on 60 vCPUs (AMD EPYC, Intel Xeon).", "r²SCAN+rVV10 single point of a slab in our DFT code, 3 runs (56 to 90 atoms): 67 to 327 s each on 16 vCPUs (AMD EPYC, Intel Xeon)."]}